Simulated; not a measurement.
{"reaction": "SiBr4 + CH3CH(CH3)OH → SiBr3OCH(CH3)2 + HBr", "what": "Protolysis in the gas: the CH3CH(CH3)O of CH3CH(CH3)OH takes the place of Br on Si, and that leaves with its H.", "about": "One reaction of two uncharged molecules in the gas. The first is a precursor for atomic layer or chemical vapour deposition, a fragment of one or the product of its earlier exchanges, and the other a co-reactant, etchant, by-product or radical that it may meet. Such reactions run where doses overlap, and are only analogues of those on a surface. The reaction was listed by rule, so the same pair may react faster in another way, and its molecules may never have been made. Each is taken as a monomer, though some, such as BH3 and many of Al's, dimerise. Formulas show which atoms are joined, and no multiple bonds.", "method": {"program": "PySCF 2.15.1, in Gaussian basis sets with density fitting. Elements beyond Kr have scalar-relativistic core potentials, and lighter ones no relativity.", "search": "The learned potential OrbMol-v2 searched each molecule's shapes, conformers and spins. It sought the path from random guesses with the bonds half made, and by drawing the free molecules together, and followed each saddle down on both sides. Isomers of one complex are taken to interconvert freely.", "structures": "The lowest few forms of each molecule and the lowest path's saddles were relaxed in ωB97X-D3(BJ), in def2-TZVP with def2-SVP on C and H. So were that path's intermediates, and the reactants' complex and the deepest one where the potential binds them by over 34 kJ/mol, in one whole spin. That functional also gave the harmonic vibrations (by finite differences), the dipoles, the Mayer bond orders and the Hirshfeld charges, whose free atoms are spherical, spin-restricted Hartree–Fock ones.", "energies": "Single points on those structures in def2-TZVPD, with no counterpoise correction. ωB97M-V is the main method, and each molecule has the spin that is lowest in it. Open shells are unrestricted, and so is a singlet saddle, pair's complex or molecule with a partly filled d shell, where ωB97X-D3(BJ) finds that lower. Those states were tested for stability only in that functional, from which the others start. The d⁰ molecules of Cr, Ru and Os were tested too, unless a doubt says otherwise, but are taken as open shells only where all four functionals prefer that by 8 kJ/mol or more, since exact exchange favours it. Other singlet molecules are restricted and untested. r²SCAN has no exact exchange, and usually puts barriers too low. Spin–orbit coupling is left out, but for the levels of free O, OH and halogen atoms, which are from separate first-order PBE0 runs in our DFT code.", "CCSD(T)": "On restricted Hartree–Fock orbitals with a frozen core, in def2-TZVPP, plus MP2's change on going to def2-QZVPP. It isn't extrapolated to a complete basis. Transition metals' outer s and p shells, and the d shells of Ga to Br and In to I, are correlated in these valence bases with no counterpoise correction, which overbinds their saddles and complexes (by up to 26 kJ/mol, or 39%, in a few tests in MP2).", "thermal_terms": "Ideal gases at 1 bar, of rigid rotors with unscaled harmonic vibrations, each in one conformer. The entropy of modes under about 100 cm⁻¹ is damped by Grimme's formula. All the methods share these terms.", "rates": "Transition-state theory from the free reactants over each saddle, with Eckart's tunnelling. That is in series with their meeting, as hard spheres 5 Å across, and with the products' parting, by detailed balance with such a meeting (or for a single product, with its falling apart at kT/h). They're forward rates, in the limit of high pressure, with any complex in a steady state. An error of 10 kJ/mol changes one eightfold at 300 °C. The shared entropies' error can be tenfold too, and isn't in the spread."}, "known_errors": ["Against measurements on small molecules, ωB97M-V missed three of our five marks. Its reaction enthalpies are off by 7 kJ/mol on average (8%) in 27 cases with no transition metal, which passed, and by 20 (24%) in 14 with one, which missed. Its 16 rates of abstraction are off threefold on average, which passed. Its 12 other rates are off twentyfold, and their changes between like cases by 106%, which missed. The worst are its only two of transition metals: Ti(NMe2)4 with NH3 is ten million times too slow, for no known reason, and Fe(CO)4 with H2, which changes spin, 20,000 times too fast. Its 20 activation energies are off by 7 kJ/mol (42%), which missed. In that order CCSD(T), which lacks that Ti case, is off by 6%, 16%, elevenfold, eightfold and 21%. Four more cases have no calculated rate. Nearly all the rates are of silanes and germanes, and none is of Mo, W, Ru, Rh or Ir, nor of an exchange between centres, a silylation, an addition to an oxo or a transfer of O.", "In 47 random cases with a rate, most of them small, a separate search from other random starts gave one over ten times higher in 1 (2%), by 300,000 times, and over ten times lower in 2.", "DFT refines only the potential's lowest saddle for a stage, unless that fails. "], "molecules": {"SiBr4": {"spin": "singlet", "reacting_bonds": ["Si–Br 2.18 Å, order 1.26"], "charges_e": ["Si +0.25"], "dipole_D": 0.01, "symmetry_number": 12}, "CH3CH(CH3)OH": {"spin": "singlet", "reacting_bonds": ["H–O 0.96 Å, order 0.98"], "dipole_D": 1.7, "symmetry_number": 1}, "SiBr3OCH(CH3)2": {"spin": "singlet", "reacting_bonds": ["Si–O 1.61 Å, order 1.32"], "charges_e": ["Si +0.34"], "dipole_D": 2.29, "symmetry_number": 1}, "HBr": {"spin": "singlet", "reacting_bonds": ["H–Br 1.42 Å, order 0.99"], "dipole_D": 0.95, "symmetry_number": 1}}, "reaction_enthalpy_at_298_K_kJ_mol": {"ωB97M-V": -41.3, "PW6B95-D3(BJ)": -36.1, "PBE0-D3(BJ)": -31.7, "r²SCAN-D4": -39.5, "CCSD(T)": -43.2, "range": "11.5 kJ/mol, 30% of their mean size", "signs": "agree"}, "of_which_zero_point_kJ_mol": -9.8, "reaction_entropy_at_298_K_J_mol_K": -20.3, "ωB97M-V_reaction_free_energy_at_1_bar_kJ_mol": {"100 °C": -33.2, "200 °C": -30.3, "300 °C": -27.5, "400 °C": -24.6}, "paths": [{"whole_spin": "singlet", "tries": 160, "path": "The lowest found. A lower one may exist.", "stages": [{"saddle_between": "the reactants' complex and the products' complex, by descents on the potential, whose saddle is like this one", "imaginary_mode_cm-1": "145i", "enthalpy_over_the_free_reactants_at_298_K_kJ_mol": {"ωB97M-V": 43.3, "PW6B95-D3(BJ)": 45.4, "PBE0-D3(BJ)": 41.7, "r²SCAN-D4": 39.7, "range": "5.7 kJ/mol, 13% of their mean size", "signs": "agree"}, "of_which_zero_point_kJ_mol": -0.7, "entropy_at_298_K_J_mol_K": -179.7, "parting": ["Si–Br 2.81 Å, order 0.48", "H–O 1.06 Å, order 0.63"], "forming": ["Si–O 1.74 Å, order 0.90", "H–Br 1.87 Å, order 0.37"], "charge_on_the_first_reactants_atoms_e": -0.27, "structure_Å": "Br 0.00 0.00 0.00; Si 0.41 -2.11 0.35; Br -1.20 -3.56 0.04; Br -0.68 -1.73 2.91; Br 1.73 -2.58 -1.41; C 3.48 -3.17 2.89; H 2.86 -3.30 3.79; H 3.86 -2.14 2.86; H 4.33 -3.86 2.95; C 2.69 -3.48 1.63; H 3.29 -3.30 0.73; C 2.06 -4.86 1.61; H 2.86 -5.62 1.68; H 1.37 -4.99 2.46; H 1.51 -5.03 0.67; O 1.61 -2.45 1.56; H 1.04 -2.29 2.44"}]}], "rates": {"°C": [100, 200, 300, 400], "log10_rate_constant_cm3_per_molecule_and_s": {"ωB97M-V": [-22.0, -20.6, -19.7, -19.0], "PW6B95-D3(BJ)": [-22.3, -20.8, -19.9, -19.2], "PBE0-D3(BJ)": [-21.7, -20.4, -19.5, -18.9], "r²SCAN-D4": [-21.5, -20.2, -19.4, -18.8], "range": [0.8, 0.6, 0.5, 0.4]}, "ωB97M-V_log10_chance_per_collision": [-12.5, -11.1, -10.3, -9.7], "ωB97M-V_limited_at_300_°C_by": "a saddle", "ωB97M-V_tunnelling_factor_at_the_highest_saddle": [1.0, 1.0, 1.0, 1.0]}, "doubts": ["Some of these results are doubtful; see the notes after them."], "notes_on_the_results": {"doubts": ["On the potential the singlet saddle's descent towards the reactants stops in a strained form, about 40 kJ/mol over them. The way between the two wasn't sought, so the barrier may be higher."]}, "run_times": ["search over shapes, conformers and spins, with the learned potential OrbMol-v2, 4 runs (2 to 15 atoms): 14 to 31 s each on 4 vCPUs (AMD EPYC).", "ωB97X-D3(BJ) relaxations and vibrations, and single points in four functionals, in PySCF, 2 runs (5 to 15 atoms): 312 to 1,767 s each on 8 vCPUs (AMD EPYC, Intel Xeon).", "ωB97X-D3(BJ) relaxations and vibrations, and single points in four functionals, in PySCF, 2 runs (2 to 12 atoms): 10 to 201 s each on 4 vCPUs (AMD EPYC).", "search for a reaction's path, with the learned potential OrbMol-v2, 2 runs (17 atoms): 400 to 456 s each on 16 vCPUs (AMD EPYC).", "ωB97X-D3(BJ) saddle search and vibrations, and single points in four functionals, in PySCF (17 atoms): 1,713 s on 16 vCPUs (AMD EPYC).", "CCSD(T) in a triple-zeta basis, and MP2 in that and a quadruple-zeta one, in PySCF (5 atoms): 351 s on 16 vCPUs (AMD EPYC).", "CCSD(T) in a triple-zeta basis, and MP2 in that and a quadruple-zeta one, in PySCF (12 atoms): 253 s on 8 vCPUs (Intel Xeon).", "CCSD(T) in a triple-zeta basis, and MP2 in that and a quadruple-zeta one, in PySCF (15 atoms): 5,422 s on 32 vCPUs (AMD EPYC).", "CCSD(T) in a triple-zeta basis, and MP2 in that and a quadruple-zeta one, in PySCF (2 atoms): 6 s on 4 vCPUs (AMD EPYC)."]}